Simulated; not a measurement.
{"series": "On chlorides, heavier halides and chlorinated surfaces, a metal atom takes 1 CH₃CN", "what_changes": "the surface", "about": "These values are gathered from the members' own records, and the series may have further members that aren't given here. A pair of members is compared in the methods that have both. The methods disagree on it if two put it in opposite orders, each by more than any stated margin, and it's otherwise too close to tell if one is within that margin. Signs are counted likewise. A percentage is null where the mean size is within the margin. Agreement between methods doesn't show that they're right.", "quantities": [{"quantity": "the energy to take up the last ligand, in eV"}, {"quantity": "the energy for the atom to leave with its ligands, in eV"}, {"quantity": "the energy of the whole removal from this site, in eV"}, {"quantity": "the energy of the whole removal from the bulk crystal, in eV", "methods_and_checks": ["A model of a step in thermal atomic layer etching. Materials and reagents are varied systematically, so this pair needn't be a known or workable etch. Each value is the energy of its equation's right side less the left, so a large positive one is a very unfavourable step. What isn't in square brackets is a gas. Each gas is the one written molecule, though some would condense or form dimers, as those of Al and Ga do strongly. Plane-wave PAW DFT, with no zero-point terms. Learned potentials proposed the structures, r²SCAN+rVV10 converged them, and any other method is a single point on those. RPBE has no dispersion term, so can put a state that dispersion binds, as it does a large adsorbed molecule, far too high. This sort of step hasn't been checked against measurements on surfaces. With two or more ligands on the atom, one search alone can miss a far lower form. "], "members": [{"member": "CoCl₂(10-14)", "note": "[Co's share of the crystal] + CH₃CN → CoCl₂(CH₃CN). It doesn't depend on the face.", "r²SCAN+rVV10": 1.29, "HSE06-D3(BJ)": 1.42, "rev-vdW-DF2": 0.91, "RPBE": 0.05, "ωB97M-V": 1.54}, {"member": "CoCl₂(10-14) with one added CoCl₂ unit", "note": "[Co's share of the crystal] + CH₃CN → CoCl₂(CH₃CN). It doesn't depend on the face.", "r²SCAN+rVV10": 1.29, "HSE06-D3(BJ)": 1.42, "rev-vdW-DF2": 0.91, "RPBE": 0.05, "ωB97M-V": 1.54}, {"member": "CuCl(110)", "note": "[Cu's share of the crystal] + CH₃CN → CuCl(CH₃CN). It doesn't depend on the face. Its own record lists a doubt.", "r²SCAN+rVV10": 0.49, "HSE06-D3(BJ)": 0.75, "rev-vdW-DF2": 0.23, "RPBE": -0.38, "ωB97M-V": 0.67}, {"member": "CuCl₂(001)", "note": "[Cu's share of the crystal] + CH₃CN → CuCl₂(CH₃CN). It doesn't depend on the face. Its own record lists a doubt.", "r²SCAN+rVV10": 1.04, "HSE06-D3(BJ)": 1.13, "rev-vdW-DF2": 0.84, "RPBE": 0.01}, {"member": "FeCl₂(10-14)", "note": "[Fe's share of the crystal] + CH₃CN → FeCl₂(CH₃CN). It doesn't depend on the face. Its own record lists a doubt.", "r²SCAN+rVV10": 1.07, "HSE06-D3(BJ)": 1.29, "rev-vdW-DF2": 0.89, "RPBE": -0.06}, {"member": "MgCl₂(10-14)", "note": "[Mg's share of the crystal] + CH₃CN → MgCl₂(CH₃CN). It doesn't depend on the face.", "r²SCAN+rVV10": 1.57, "HSE06-D3(BJ)": 1.68, "rev-vdW-DF2": 1.38, "RPBE": 0.65, "ωB97M-V": 1.62}, {"member": "MnCl₂(10-14)", "note": "[Mn's share of the crystal] + CH₃CN → MnCl₂(CH₃CN). It doesn't depend on the face.", "r²SCAN+rVV10": 1.4, "HSE06-D3(BJ)": 1.55, "rev-vdW-DF2": 1.1, "RPBE": 0.26, "ωB97M-V": 1.59}, {"member": "NiCl₂(10-14)", "note": "[Ni's share of the crystal] + CH₃CN → NiCl₂(CH₃CN). It doesn't depend on the face.", "r²SCAN+rVV10": 1.59, "HSE06-D3(BJ)": 1.61, "rev-vdW-DF2": 1.23, "RPBE": 0.3, "ωB97M-V": 1.7}, {"member": "α-PdCl₂(110)", "note": "[Pd's share of the crystal] + CH₃CN → PdCl₂(CH₃CN). It doesn't depend on the face.", "r²SCAN+rVV10": 1.6, "HSE06-D3(BJ)": 1.7, "rev-vdW-DF2": 1.35, "RPBE": 0.46}, {"member": "δ-ZnCl₂(100)", "note": "[Zn's share of the crystal] + CH₃CN → ZnCl₂(CH₃CN). It doesn't depend on the face.", "r²SCAN+rVV10": 0.93, "HSE06-D3(BJ)": 0.98, "rev-vdW-DF2": 0.77, "RPBE": 0.09, "ωB97M-V": 0.94}], "agreement": {"margin": 0.03, "all methods but RPBE": {"on_each_member's_sign": {"agree": 10, "disagree": 0}, "on_each_pair's_order": {"agree": 37, "disagree": 1, "too_close_to_tell": 7}}, "all methods": {"on_each_member's_sign": {"agree": 7, "disagree": 2, "too_close_to_tell": 1}, "on_each_pair's_order": {"agree": 33, "disagree": 6, "too_close_to_tell": 6}}, "HSE06-D3(BJ) against r²SCAN+rVV10": {"on_each_member's_sign": {"agree": 10, "disagree": 0}, "on_each_pair's_order": {"agree": 40, "disagree": 0, "too_close_to_tell": 5}, "mean_difference": 0.126, "mean_absolute_difference_as_percent_of_the_mean_size": 10.3, "mean_absolute_difference_in_changes_between_members_as_percent_of_their_mean_size": 20.6}, "rev-vdW-DF2 against r²SCAN+rVV10": {"on_each_member's_sign": {"agree": 10, "disagree": 0}, "on_each_pair's_order": {"agree": 38, "disagree": 0, "too_close_to_tell": 7}, "mean_difference": -0.266, "mean_absolute_difference_as_percent_of_the_mean_size": 21.7, "mean_absolute_difference_in_changes_between_members_as_percent_of_their_mean_size": 24.9}, "ωB97M-V against r²SCAN+rVV10": {"on_each_member's_sign": {"agree": 7, "disagree": 0}, "on_each_pair's_order": {"agree": 18, "disagree": 0, "too_close_to_tell": 3}, "mean_difference": 0.149, "mean_absolute_difference_as_percent_of_the_mean_size": 12.1, "mean_absolute_difference_in_changes_between_members_as_percent_of_their_mean_size": 25.6}, "RPBE against r²SCAN+rVV10": {"on_each_member's_sign": {"agree": 7, "disagree": 2, "too_close_to_tell": 1}, "on_each_pair's_order": {"agree": 36, "disagree": 4, "too_close_to_tell": 5}, "mean_difference": -1.08, "mean_absolute_difference_as_percent_of_the_mean_size": 88.3, "mean_absolute_difference_in_changes_between_members_as_percent_of_their_mean_size": 47.0}}}]}